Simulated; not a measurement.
{"series": "Selective deposition: Ru(EtCp)(NC₄H₄) [(ethylcyclopentadienyl)(pyrrolyl)ruthenium] on a layer of each inhibitor on methylated amorphous SiO₂ (a model of SiOCH), with 2.8 Si–CH₃ and 1.4 OH per nm²", "what_changes": "the inhibitor", "about": "These values are gathered from the members' own records, and the series may have further members that aren't given here. A pair of members is compared in the methods that have both. The methods disagree on it if two put it in opposite orders, each by more than any stated margin, and it's otherwise too close to tell if one is within that margin. Signs are counted likewise. A percentage is null where the mean size is within the margin. Agreement between methods doesn't show that they're right.", "quantities": [{"quantity": "the whole precursor's adsorption energy on the full layer, in eV", "methods_and_checks": ["Plane-wave PAW DFT on slabs in the DFT code. Learned potentials proposed the structures, r²SCAN+rVV10 converged them, and any other method is a single point on those. Energies have no zero-point terms. Each member has the fastest of its searched reactions, by transition-state theory at 250 °C and 10 Pa, so the sort can change along the series. A product can fall back until its by-product leaves, or until a further step uses it up, which is assumed to take a second. An H atom that splits off an arriving molecule on a metal is assumed not to return. The layer is one packing in a small periodic cell, on an ideal slab, and a missing molecule repeats in every cell. A real layer has a range of gaps, and boundaries and dirt, and can spread aside to make room. A co-reactant can also change it, as by hydrolysing a silane's remaining ligands. So these numbers don't say whether a real film grows. No barrier in a layer has been checked against a measurement. Forty cases on layers were searched again, from another seed and with twice the effort. In r²SCAN+rVV10, 76 bound states moved by 0.06 eV on average (5% of the binding), and three were lower by 0.2 to 0.9 eV. 126 reactions' tops moved by 0.15 eV (13% of their mean distance from the gas's level): 12 were lower by 0.2 to 1.3 eV, and 14 higher by 0.2 to 1.0. So the fastest rate at 250 °C moved over a hundredfold on 17 of 75 faces. Both searches share their potentials and their rules for sites, and can miss the same path. These are calculated steps on ideal slabs, and no forecast of whether or where a film grows, even where the methods agree. A rule that we built on such steps called 22 of 50 published cases of selective deposition rightly (44%), where always saying “no selectivity” gets 25."], "members": [{"member": "AcOH [acetic acid]", "r²SCAN+rVV10": -0.65, "rev-vdW-DF2": -0.59, "optB88-vdW": -0.86, "HSE06-D3(BJ)": -0.76, "ωB97M-V": -0.74}]}, {"quantity": "the energy of the fastest reaction's top on the full layer, from the reactants, in eV", "methods_and_checks": ["Plane-wave PAW DFT on slabs in the DFT code. Learned potentials proposed the structures, r²SCAN+rVV10 converged them, and any other method is a single point on those. Energies have no zero-point terms. Each member has the fastest of its searched reactions, by transition-state theory at 250 °C and 10 Pa, so the sort can change along the series. A product can fall back until its by-product leaves, or until a further step uses it up, which is assumed to take a second. An H atom that splits off an arriving molecule on a metal is assumed not to return. The layer is one packing in a small periodic cell, on an ideal slab, and a missing molecule repeats in every cell. A real layer has a range of gaps, and boundaries and dirt, and can spread aside to make room. A co-reactant can also change it, as by hydrolysing a silane's remaining ligands. So these numbers don't say whether a real film grows. No barrier in a layer has been checked against a measurement. Forty cases on layers were searched again, from another seed and with twice the effort. In r²SCAN+rVV10, 76 bound states moved by 0.06 eV on average (5% of the binding), and three were lower by 0.2 to 0.9 eV. 126 reactions' tops moved by 0.15 eV (13% of their mean distance from the gas's level): 12 were lower by 0.2 to 1.3 eV, and 14 higher by 0.2 to 1.0. So the fastest rate at 250 °C moved over a hundredfold on 17 of 75 faces. Both searches share their potentials and their rules for sites, and can miss the same path. These are calculated steps on ideal slabs, and no forecast of whether or where a film grows, even where the methods agree. A rule that we built on such steps called 22 of 50 published cases of selective deposition rightly (44%), where always saying “no selectivity” gets 25."], "members": [{"member": "AcOH [acetic acid]", "note": "O–H* + Ru(EtCp)(NC₄H₄) → O–Ru(EtCp)* + pyrrole. It rises to its products."}]}]}